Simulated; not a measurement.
{"series": "Si in place of W at the dislocations of W", "what_changes": "the dislocation", "about": "These values are gathered from the members' own records, and the series may have further members that aren't given here. A pair of members is compared in the methods that have both. The methods disagree on it if two put it in opposite orders, each by more than any stated margin, and it's otherwise too close to tell if one is within that margin. Signs are counted likewise. A percentage is null where the mean size is within the margin. Agreement between methods doesn't show that they're right.", "quantities": [{"quantity": "the binding energy at the best place found, in eV (positive for attraction)", "methods_and_checks": ["Plane-wave PAW DFT, on periodic arrays of dislocations 1 to 4 nm apart. PBEsol relaxed the structures, or RPBE those of Fe, Co and Ni, and the other methods are single points. This kind of calculation narrowly missed its check against measurements. r²SCAN gave 9 of 13 bindings within a factor of 1.5 (median error 18%), while H in Al, N in Fe, O in Ta and Ag in Al were 36 to 70% too weak. Differences between like cases had 13 of 16 signs right, but a median error of 53%, where 50% was allowed. That covers only the hosts Al, Fe, Ni, Cu, Ag, Ta and W."], "members": [{"member": "1/2⟨111⟩ 71° mixed dislocation", "PBEsol": 1.38, "r²SCAN": 1.49, "RPBE": 1.36}, {"member": "1/2⟨111⟩ edge dislocation", "PBEsol": 1.4, "r²SCAN": 1.55, "RPBE": 1.4}, {"member": "1/2⟨111⟩ screw dislocation", "PBEsol": 0.79, "r²SCAN": 0.84, "RPBE": 0.81}, {"member": "⟨100⟩ edge dislocation", "PBEsol": 2.34, "r²SCAN": 2.51, "RPBE": 2.32}], "agreement": {"margin": 0.03, "all methods": {"on_each_member's_sign": {"agree": 4, "disagree": 0}, "on_each_pair's_order": {"agree": 5, "disagree": 0, "too_close_to_tell": 1}}, "r²SCAN against PBEsol": {"on_each_member's_sign": {"agree": 4, "disagree": 0}, "on_each_pair's_order": {"agree": 5, "disagree": 0, "too_close_to_tell": 1}, "mean_difference": 0.12, "mean_absolute_difference_as_percent_of_the_mean_size": 8.1, "mean_absolute_difference_in_changes_between_members_as_percent_of_their_mean_size": 8.6}, "RPBE against PBEsol": {"on_each_member's_sign": {"agree": 4, "disagree": 0}, "on_each_pair's_order": {"agree": 5, "disagree": 0, "too_close_to_tell": 1}, "mean_difference": -0.005, "mean_absolute_difference_as_percent_of_the_mean_size": 1.0, "mean_absolute_difference_in_changes_between_members_as_percent_of_their_mean_size": 3.0}}}]}